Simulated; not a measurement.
{"material": "Cmcm LaRh(010) on I-42d MgGeP₂(110)", "family": "metals on semiconductors and insulators", "design": {"substrate": "MgGeP2", "film": "LaRh", "fit": 1}, "method": "One abrupt interface between two stoichiometric slabs in vacuum, at 0 K, with the film strained to the substrate. Indices are on the axes of each space group's standard setting. Each crystal was relaxed beforehand in r²SCAN+rVV10 in VASP. The learned potential PET-MAD ranked its faces and endings, and with D3 chose the arrangement, and but for magnetic metals and some other magnets set the film's thinning and inner displacements and each slab's far face, which DFT holds as they are. r²SCAN+rVV10 in our DFT code (PAW, 480 eV, dipole correction) relaxed up to 6 Å on each side of the interface, and the same atoms of each slab alone, for up to three pairs of endings. The values are those of the pair with the highest work of separation less the cost of its two cuts, which is the potential's less what the bare slabs gain in DFT. Band edges are those of the unstrained bulk crystals in HSE06, plus any spin–orbit shift from r²SCAN in VASP, lined up by the atoms' potentials in each slab's middle, and followed to the interface along any field there.", "check_against_measurements": {"summary": "The barriers were compared with published measurements on 249 pairs, whatever face was measured and with a pair's two barriers related by its measured gap, and were 0.45 eV off for electrons and 0.53 for holes (root mean square), with the largest misses on wide gaps. Their differences between two substrates under one metal beat predicting none, though for electrons only narrowly without the gaps of over 5 eV, but those between two metals on one substrate didn't: they were 0.44 eV off against 0.38, though 70% of those measured at 0.2 eV or more had the right sign. The works were compared with those of 62 pairs, mostly from liquid drops on ceramics or glass and then raised by 28% (the median by which the solid metals' calculated surface energies exceed their liquids' measured surface tensions), and were 0.76 J/m² too high on average, most of all on nitrides, SiC and diamond, and their differences were worse than predicting none (1.04 against 0.54 J/m²). The dipole is unchecked. Where two metals' barriers were calculated to differ by 0.65 eV or more, the measured difference was typically a third of that, so a ranking of metals is the calculation's, and may not hold in real contacts. The 25 electron barriers that were calculated at 0.6 eV or less, with 1.5 eV or more for holes, were 0.5 eV too low on average. About a fifth of the library was added after this comparison: most of its magnets, ordered alloys and semimetals, every crystal of over 24 atoms, and those with Pr, Nd or a noble gas. Eleven electron barriers with those metals, seven of them Cr's, were then 0.77 eV off, or 0.43 without Cr on BN, which was 2.2 eV too low. Three more were stopped unfinished.", "properties": {"electron barrier": {"bar": "missed, with an error in a change of substrate of 0.63 eV, against a bar of 0.40 and 1.31 for predicting no change", "least_change_taken_as_resolved": "0.65 eV"}, "hole barrier": {"bar": "missed, with an error in a change of substrate of 0.80 eV, against a bar of 0.40 and 1.71 for predicting no change", "least_change_taken_as_resolved": "0.8 eV"}}, "failed": {"a barrier's change between two metals on one substrate": "an error of 0.44 eV, against a bar of 0.40 and 0.38 for predicting no change", "work of separation": "an error in a change of 1.04 J/m², against a bar of 0.45 and 0.54 for predicting no change"}}, "known_limit": "Against measurements of liquid metals on crystals with a gap, this method's works of separation did worse than predicting no change. They are those of ideal, clean faces, and can be many times the measured ones, above all on diamond, SiC and nitrides. Our DFT code often warns that a k-mesh, which is shifted off Γ, lacks the crystal's symmetry. For 107 bulk crystals with that warning, the HSE06 gaps were within 0.1 eV of VASP's. Its effect on the slabs is untested.", "warnings": ["Nothing tests how far the two crystals would react in time, or whether this interface could be grown. Other faces, endings or oxygen contents can give very different values."], "caution": "Some of these results are doubtful; see the notes after them.", "substrate": {"formula": "MgGeP2", "space_group": "I-42d", "lattice_lengths_A": [5.746, 5.746, 10.588], "face": "(110)", "cells_in_the_ending": 1, "outer_planes_before_relaxing": "MgGeP₂, MgGeP₂ at 2.2 Å", "on_the_relaxed_bare_face": "each element's outermost atom lies at a depth of 0.0 Å for P, 0.7 Å for Mg and 0.8 Å for Ge", "hse06_gap_eV": 2.09, "r2scan_rvv10_gap_without_spin_orbit_coupling_eV": 1.67, "spin_orbit_coupling_included": true, "bare_ionisation_energy_eV": 5.79, "bare_electron_affinity_eV": 3.71}, "film": {"formula": "LaRh", "space_group": "Cmcm", "lattice_lengths_A": [3.966, 11.513, 4.098], "face": "(010)", "cells_in_the_ending": 1, "outer_planes_before_relaxing": "La, Rh at 0.6 Å, Rh at 2.6 Å", "on_the_relaxed_bare_face": "each element's outermost atom lies at a depth of 0.0 Å for La and 0.6 Å for Rh", "note": "The lattice lengths are the unstrained crystal's, and the bare levels the strained film's.", "bare_work_function_eV": 2.86}, "fit": "8 cells of LaRh(010) on 3 of MgGeP₂(110), with [001] along [1-10], in 129.1 Å² and 172 atoms; the film is strained by +0.1% and −0.9% in the plane and +0.8% along its normal", "values": {"electron_barrier_eV": 0.84, "hole_barrier_eV": 1.25, "work_of_separation_J_per_m2": 1.63, "shortest_distance_across_A": 2.33, "interface_dipole_eV": -1.68}, "standard_errors": {}, "definitions": {"electron_barrier_eV": "The substrate's conduction edge less the Fermi level.", "hole_barrier_eV": "The Fermi level less the substrate's valence edge.", "work_of_separation_J_per_m2": "The energy to part the interface into two relaxed slabs, with the film still strained.", "shortest_distance_across_A": "The shortest distance between an atom of the substrate and one of the film.", "interface_dipole_eV": "How far joining raises the film's levels against the substrate's, from where a common vacuum level puts them."}, "search": ["the learned potential PET-MAD, with D3's dispersion, relaxed 32 placings, and has a work of separation of 1.85 J/m² for this one", "MgGeP₂ ends, before relaxing and in one cell of its face, in MgGeP₂, MgGeP₂ at 2.2 Å", "LaRh ends, before relaxing and in one cell of its face, in La, Rh at 0.6 Å, Rh at 2.6 Å"], "other_endings": [], "bonding": "shortest distance across 2.33 Å (Rh–P, the film's atom first); contacts within 1.17 times their covalent radii and 0.7 Å of both atoms' shortest: Rh–P 3.9 per nm² at 2.33–2.47 Å, Rh–Ge 0.8 per nm² at 2.64 Å, Rh–Mg 1.5 per nm² at 2.82–3.05 Å, La–P 4.6 per nm² at 2.85–3.47 Å, La–Ge 4.6 per nm² at 2.87–3.54 Å, La–Mg 3.9 per nm² at 3.23–3.52 Å", "structure": {"cell_A": [[4.947, 6.446, 0.0], [-15.073, 6.446, 0.0], [0.0, 0.0, 40.96]], "symbols": "P Mg Ge P P Mg Ge P P Mg Ge P P Mg Ge P P Mg Ge P P Mg Ge P P Mg Ge P P Mg Ge P P Mg Ge P P Mg Ge P P Mg Ge P P Mg Ge P P Mg Ge P P Mg Ge P P Mg Ge P P Mg Ge P P Mg Ge P P Mg Ge P P Mg Ge P P Mg Ge P P Mg Ge P P Mg Ge P P Mg Ge P P Mg Ge P P Mg Ge P P Mg Ge P P Mg Ge P La Rh Rh La La Rh Rh La La Rh Rh La La Rh Rh La La Rh Rh La La Rh Rh La La Rh Rh La La Rh Rh La La Rh Rh La La Rh Rh La La Rh Rh La La Rh Rh La La Rh Rh La La Rh Rh La La Rh Rh La La Rh Rh La", "substrate_atoms": 108, "positions_from_the_learned_potential_A": [[-8.51, 3.84, 6.69], [-9.89, 12.67, 7.36], [-5.46, 9.53, 7.49], [-5.83, 7.29, 7.06], [-6.91, 10.55, 8.94], [-9.28, 9.67, 9.0], [-11.71, 6.43, 9.08], [-2.83, 7.17, 9.26], [-6.16, 7.14, 11.0], [-5.93, 9.67, 11.15], [-15.05, 6.44, 11.16], [-8.49, 4.12, 11.23], [-2.7, 7.35, 13.05], [-11.74, 6.45, 13.17], [-9.26, 9.67, 13.17], [-7.05, 10.38, 13.3], [-8.66, 3.93, 15.08], [-10.13, 12.89, 15.2], [-5.93, 9.67, 15.2], [-6.04, 7.35, 15.33], [-6.9, 10.57, 17.11], [-9.26, 9.67, 17.24], [-11.74, 6.45, 17.24], [-2.85, 7.15, 17.36], [-6.13, 7.19, 19.18], [-6.02, 9.74, 19.34], [-10.14, 12.83, 19.22], [-8.56, 4.11, 19.38], [-2.7, 7.33, 21.15], [-11.56, 6.65, 20.93], [-9.25, 9.6, 21.45], [-7.12, 10.71, 21.58], [-8.23, 3.8, 23.18], [-8.23, 6.33, 23.11], [-5.6, 10.22, 23.37], [-6.22, 7.79, 23.61], [-10.23, 10.29, 6.69], [-1.49, 6.23, 7.36], [-12.13, 9.53, 7.49], [-12.5, 7.29, 7.06], [1.49, 4.1, 8.94], [-0.88, 3.23, 9.0], [1.64, 6.43, 9.08], [-9.5, 7.17, 9.26], [-12.83, 7.14, 11.0], [2.47, 3.22, 11.15], [-1.7, 6.44, 11.16], [-10.22, 10.56, 11.23], [-9.37, 7.35, 13.05], [1.61, 6.45, 13.17], [-0.86, 3.22, 13.17], [1.35, 3.93, 13.3], [-10.39, 10.38, 15.08], [-1.73, 6.45, 15.2], [-12.6, 9.67, 15.2], [-12.71, 7.35, 15.33], [1.5, 4.13, 17.11], [-0.86, 3.22, 17.24], [1.61, 6.45, 17.24], [-9.52, 7.15, 17.36], [-12.95, 7.26, 19.02], [2.34, 3.35, 19.39], [-1.74, 6.39, 19.24], [-10.25, 10.51, 19.5], [-9.23, 7.31, 21.12], [1.78, 6.44, 21.4], [-0.85, 3.09, 21.43], [1.28, 3.93, 21.76], [-10.61, 10.24, 23.48], [-9.21, 12.26, 22.4], [-12.27, 8.68, 22.49], [-13.19, 7.22, 24.23], [-1.84, 3.84, 6.69], [-8.16, 6.23, 7.36], [-3.73, 3.09, 7.49], [0.84, 7.29, 7.06], [-5.18, 4.1, 8.94], [-2.6, 9.67, 9.0], [-5.04, 6.43, 9.08], [-1.1, 0.72, 9.26], [0.51, 7.14, 11.0], [-4.21, 3.22, 11.15], [-8.38, 6.44, 11.16], [-1.82, 4.12, 11.23], [-0.98, 0.9, 13.05], [-5.06, 6.45, 13.17], [-2.59, 9.67, 13.17], [-5.32, 3.93, 13.3], [-1.99, 3.93, 15.08], [-8.4, 6.45, 15.2], [-4.2, 3.22, 15.2], [0.64, 7.35, 15.33], [-5.18, 4.13, 17.11], [-2.59, 9.67, 17.24], [-5.06, 6.45, 17.24], [-1.12, 0.71, 17.36], [0.52, 7.07, 19.23], [-4.11, 3.15, 19.17], [-8.3, 6.42, 19.18], [-1.77, 4.04, 19.49], [-0.82, 0.77, 21.25], [-5.16, 6.62, 21.5], [-7.35, 3.2, 21.14], [-5.2, 4.04, 21.22], [-1.97, 3.75, 23.44], [-1.07, 5.95, 22.41], [-4.41, 3.26, 23.24], [0.76, 7.19, 23.62], [-13.05, 7.19, 34.27], [1.69, 3.56, 33.69], [-11.47, 5.98, 31.67], [-11.81, 8.8, 31.14], [-11.45, 5.9, 28.5], [-11.71, 8.98, 27.97], [-13.16, 7.16, 26.55], [1.54, 3.67, 25.08], [-10.57, 10.41, 34.27], [4.16, 6.78, 33.69], [-9.0, 9.2, 31.67], [-9.34, 12.02, 31.14], [-8.99, 9.11, 28.52], [-9.55, 11.78, 27.94], [-10.67, 10.4, 25.83], [3.96, 6.84, 25.1], [-1.12, 3.16, 34.27], [-1.46, 5.97, 33.69], [0.45, 1.95, 31.67], [0.11, 4.77, 31.14], [0.4, 1.98, 28.51], [0.1, 4.72, 27.93], [-1.12, 3.16, 25.61], [-1.46, 6.04, 25.66], [1.35, 6.38, 34.27], [-3.93, 2.75, 33.69], [2.92, 5.18, 31.67], [-2.37, 1.55, 31.14], [2.86, 5.17, 28.53], [-2.29, 1.49, 28.02], [1.3, 6.36, 25.86], [-3.87, 2.76, 25.98], [-4.27, 5.57, 34.27], [-4.61, 8.39, 33.69], [-2.7, 4.37, 31.67], [-3.04, 7.19, 31.14], [-2.58, 4.38, 28.79], [-3.11, 7.3, 28.48], [-4.01, 5.7, 26.54], [-4.32, 8.46, 25.62], [-1.8, 8.8, 34.27], [-7.08, 5.17, 33.69], [-0.23, 7.59, 31.67], [-5.51, 3.97, 31.14], [-0.17, 7.53, 28.81], [-5.43, 4.14, 28.38], [-1.66, 8.76, 26.72], [-6.56, 4.97, 25.48], [-7.42, 7.99, 34.27], [-7.76, 10.81, 33.69], [-5.85, 6.79, 31.67], [-6.19, 9.61, 31.14], [-5.97, 6.89, 28.62], [-6.26, 9.56, 27.77], [-7.55, 7.51, 25.58], [-7.88, 10.67, 25.37], [-9.9, 4.77, 34.27], [-10.23, 7.59, 33.69], [-8.32, 3.56, 31.67], [-8.66, 6.38, 31.14], [-8.38, 3.7, 28.67], [-8.72, 6.28, 27.82], [-9.92, 4.88, 25.6], [-10.42, 7.55, 25.35]], "relaxed_positions_A": [[-8.51, 3.84, 6.69], [-9.89, 12.67, 7.36], [-5.46, 9.53, 7.49], [-5.83, 7.29, 7.06], [-6.91, 10.55, 8.94], [-9.28, 9.67, 9.0], [-11.71, 6.43, 9.08], [-2.83, 7.17, 9.26], [-6.16, 7.14, 11.0], [-5.93, 9.67, 11.15], [-15.05, 6.44, 11.16], [-8.49, 4.12, 11.23], [-2.7, 7.35, 13.05], [-11.74, 6.45, 13.17], [-9.26, 9.67, 13.17], [-7.05, 10.38, 13.3], [-8.66, 3.93, 15.08], [-10.13, 12.89, 15.2], [-5.93, 9.67, 15.2], [-6.04, 7.35, 15.33], [-6.9, 10.57, 17.11], [-9.26, 9.67, 17.24], [-11.74, 6.45, 17.24], [-2.85, 7.15, 17.36], [-6.16, 7.18, 19.18], [-6.05, 9.77, 19.39], [-10.13, 12.81, 19.21], [-8.54, 4.07, 19.36], [-2.72, 7.31, 21.18], [-11.6, 6.73, 21.11], [-9.45, 9.66, 21.31], [-7.1, 10.76, 21.56], [-8.28, 3.88, 23.17], [-8.47, 6.46, 23.23], [-5.65, 10.31, 23.37], [-6.34, 7.86, 23.72], [-10.23, 10.29, 6.69], [-1.49, 6.23, 7.36], [-12.13, 9.53, 7.49], [-12.5, 7.29, 7.06], [1.49, 4.1, 8.94], [-0.88, 3.23, 9.0], [1.64, 6.43, 9.08], [-9.5, 7.17, 9.26], [-12.83, 7.14, 11.0], [2.47, 3.22, 11.15], [-1.7, 6.44, 11.16], [-10.22, 10.56, 11.23], [-9.37, 7.35, 13.05], [1.61, 6.45, 13.17], [-0.86, 3.22, 13.17], [1.35, 3.93, 13.3], [-10.39, 10.38, 15.08], [-1.73, 6.45, 15.2], [-12.6, 9.67, 15.2], [-12.71, 7.35, 15.33], [1.5, 4.13, 17.11], [-0.86, 3.22, 17.24], [1.61, 6.45, 17.24], [-9.52, 7.15, 17.36], [-12.93, 7.25, 19.06], [2.33, 3.35, 19.38], [-1.75, 6.37, 19.27], [-10.3, 10.52, 19.28], [-9.23, 7.36, 21.06], [1.78, 6.46, 21.43], [-0.79, 3.03, 21.49], [1.34, 3.94, 21.76], [-10.73, 10.48, 24.21], [-9.3, 12.0, 22.56], [-12.06, 8.9, 22.74], [-13.29, 7.29, 24.2], [-1.84, 3.84, 6.69], [-8.16, 6.23, 7.36], [-3.73, 3.09, 7.49], [0.84, 7.29, 7.06], [-5.18, 4.1, 8.94], [-2.6, 9.67, 9.0], [-5.04, 6.43, 9.08], [-1.1, 0.72, 9.26], [0.51, 7.14, 11.0], [-4.21, 3.22, 11.15], [-8.38, 6.44, 11.16], [-1.82, 4.12, 11.23], [-0.98, 0.9, 13.05], [-5.06, 6.45, 13.17], [-2.59, 9.67, 13.17], [-5.32, 3.93, 13.3], [-1.99, 3.93, 15.08], [-8.4, 6.45, 15.2], [-4.2, 3.22, 15.2], [0.64, 7.35, 15.33], [-5.18, 4.13, 17.11], [-2.59, 9.67, 17.24], [-5.06, 6.45, 17.24], [-1.12, 0.71, 17.36], [0.51, 7.08, 19.23], [-4.09, 3.16, 19.19], [-8.33, 6.38, 19.2], [-1.73, 4.01, 19.51], [-0.78, 0.7, 21.27], [-5.25, 6.63, 21.56], [-7.36, 3.2, 21.17], [-5.19, 4.04, 21.24], [-1.97, 3.75, 23.46], [-1.03, 5.94, 22.42], [-4.41, 3.28, 23.28], [0.78, 7.19, 23.69], [-13.07, 7.19, 34.51], [1.67, 3.56, 33.93], [-11.5, 5.98, 31.91], [-11.84, 8.8, 31.38], [-11.49, 5.95, 28.68], [-11.95, 8.8, 28.08], [-13.49, 6.91, 26.5], [1.45, 3.73, 25.22], [-10.6, 10.41, 34.51], [4.14, 6.78, 33.93], [-9.03, 9.2, 31.91], [-9.37, 12.02, 31.38], [-9.05, 9.11, 28.76], [-9.31, 11.87, 28.52], [-10.62, 10.73, 26.52], [3.83, 6.98, 25.02], [-1.15, 3.16, 34.51], [-1.48, 5.97, 33.93], [0.42, 1.95, 31.91], [0.08, 4.77, 31.38], [0.37, 1.98, 28.65], [-0.01, 4.76, 28.01], [-1.26, 3.28, 25.71], [-1.55, 6.1, 25.69], [1.33, 6.38, 34.51], [-3.96, 2.75, 33.93], [2.9, 5.18, 31.91], [-2.39, 1.55, 31.38], [2.81, 5.22, 28.7], [-2.38, 1.6, 28.11], [1.23, 6.39, 25.97], [-3.97, 2.81, 26.08], [-4.3, 5.57, 34.51], [-4.63, 8.39, 33.93], [-2.73, 4.37, 31.91], [-3.07, 7.19, 31.38], [-2.69, 4.43, 28.94], [-3.1, 7.32, 28.57], [-4.16, 5.76, 26.63], [-4.4, 8.59, 25.66], [-1.82, 8.8, 34.51], [-7.11, 5.17, 33.93], [-0.25, 7.59, 31.91], [-5.54, 3.97, 31.38], [-0.26, 7.55, 28.95], [-5.53, 4.06, 28.51], [-1.76, 8.78, 26.69], [-6.62, 5.01, 25.44], [-7.45, 7.99, 34.51], [-7.78, 10.81, 33.93], [-5.88, 6.79, 31.91], [-6.22, 9.61, 31.38], [-5.98, 6.84, 28.73], [-6.28, 9.57, 27.92], [-7.68, 7.54, 25.72], [-7.9, 10.6, 25.47], [-9.92, 4.77, 34.51], [-10.26, 7.59, 33.93], [-8.35, 3.56, 31.91], [-8.69, 6.38, 31.38], [-8.41, 3.69, 28.8], [-8.78, 6.3, 27.91], [-9.85, 5.1, 25.58], [-10.64, 7.7, 25.57]], "largest_force_eV_per_A": 0.065}, "notes_on_the_results": {"warnings": ["The joined cell has rearranged, moving an atom of Mg in MgGeP₂ by 1.4 Å, and another search could end elsewhere."]}, "run_times": ["structure search with the learned potential PET-MAD and D3 (172 atoms): 410 s on 16 vCPUs (AMD EPYC).", "r²SCAN+rVV10 potentials and edges of a bulk crystal in our DFT code (8 atoms): 5 s on 16 vCPUs (AMD EPYC).", "HSE06 band edges of a bulk crystal in our DFT code (8 atoms): 10 s on 16 vCPUs (AMD EPYC).", "r²SCAN+rVV10 relaxation of a slab in our DFT code, 3 runs (64 to 172 atoms): 109 to 766 s each on 16 vCPUs (Intel Xeon).", "r²SCAN+rVV10 single point of a slab in our DFT code, 3 runs (64 to 172 atoms): 61 to 464 s each on 16 vCPUs (AMD EPYC, Intel Xeon)."]}